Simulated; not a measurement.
{"formula": "Sr2Ag6Ga3", "space_group": "R-3c", "property": "orbital make-up of the electronic states", "method": {"name": "r²SCAN, with Löwdin's projections of the states", "program": "our DFT code", "known_error": "In our tests on 61 crystals, our DFT code and VASP agreed within 0.05 eV on a centre and 1 point on a share nine times in ten, but another choice of orbitals often changes a share by 10 to 60% of itself, and typically moves a centre by 0.1 eV, or by 0.3 for an early metal's d and 0.7 for a metal's p."}, "notes": ["Our DFT code projects the states on free atoms' orbitals, made orthogonal by Löwdin's method, and our own script averages over energy, so counts and shares are approximate.", "A shell's centre is the mean energy of the middle 80% of its filled states, over all its element's atoms, and its marks are the means around their 10% and 90% points. Its count includes its share of the bonds, so a formally empty shell has one too.", "Energies are from the Fermi level, and states are counted down to −12 eV, or −17 for Ga 4s and Ga 4p. A shell may have gaps between its marks, so its centre is a mean and needn't be a level. Weight in a distant band can pull a mark far out, and the centre too.", "Densities of states are of both spins, and are converged to about 5%, except beside narrow peaks and in dips. Those at the Fermi level are averaged over about 0.1 eV, so beside a steep edge they take in its tail.", "The rest of the states lies in shells that aren't named, such as most elements' outer s, or in no orbital, as between the atoms. Most metals' empty p shells aren't projected on, so their neighbours' counts and shares take in part of that weight.", "The empty d shell of Sr is projected on for the shares, and not for the counts.", "The d shell of Sr is wide enough to take in part of the neighbours' states, so its weight at the Fermi level can be too high."], "structure": {"cell": {"a": 8.453, "c": 22.459}, "sites": [["Sr", "12c", 0, 0, 0.0904], ["Ag", "36f", 0.0177, 0.3727, 0.3477], ["Ga", "18e", 0.1897, 0, 0.25]], "relaxed_in": "r²SCAN", "starting_structure": "a guess, made by putting other elements into another crystal's structure, and relaxing or resizing it with learned potentials"}, "values": {"filled_shells": {"Ag 4d": {"electrons_per_atom": 9.8, "centre_eV": -5.22, "lower_mark_eV": -6.0, "upper_mark_eV": -4.3}, "Ga 4s": {"electrons_per_atom": 1.3, "centre_eV": -6.67, "lower_mark_eV": -9.3, "upper_mark_eV": -1.8}, "Ga 4p": {"electrons_per_atom": 2.8, "centre_eV": -2.96, "lower_mark_eV": -6.6, "upper_mark_eV": -0.5}}, "states_at_the_fermi_level_per_eV_per_atom": 0.27, "mean_states_per_eV_per_atom_in_ranges_from_the_fermi_level": {"−1.5 to 0 eV": 0.33, "−0.3 to 0 eV": 0.32, "0 to 0.3 eV": 0.28, "0 to 1.5 eV": 0.36}, "shares_at_the_fermi_level_percent": {"Ga 4p": 34, "Sr 4d": 25, "Ag 4d": 6, "Ga 4s": 3, "the rest": 32}, "states_at_the_fermi_level_per_eV_per_atom_of_its_element": {"Sr 4d": 0.37, "Ag 4d": 0.028, "Ga 4s": 0.034, "Ga 4p": 0.33}}, "ground_state": {"method": "r²SCAN", "program": "our DFT code", "energy_above_hull_meV_per_atom": 15, "magnetic_order": "none"}, "notes_on_the_results": {"notes": ["Within 1.5 eV of the Fermi level the density of states, per eV and atom and averaged over about 0.1 eV, is highest (0.48) at +0.80 eV. Within 1.5 eV of the Fermi level it is lowest (0.25) at −1.25 eV."]}, "run_times": {"this_property": ["Our DFT code, r²SCAN single point with density of states, 2 runs (22 atoms, 5×5×5 k-mesh, 10×10×10 k-mesh for the density of states): 64 to 85 s each on 16 vCPUs (Intel Xeon).", "Of these, the runs added for the analysis of the shells (methods run: r²SCAN) used 17 vCPU-minutes.", "Of these, the runs added for the analysis of the Fermi level (methods run: r²SCAN) used 23 vCPU-minutes.", "A calculation may also rest on runs that weren't added for it."]}}